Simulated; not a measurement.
{"material": "amorphous Ge₂₁Sb₁₇Se₆₂", "family": "chalcogenide glasses", "design": {"Ge": 21, "As": 0, "Sb": 17, "Si": 0, "Ga": 0, "chalcogens": {"Se": 100}}, "nominal_atomic_percent": {"Ge": 21, "Sb": 17, "Se": 62.0}, "method": "One small cell of this glass, which a learned potential quenched from the melt. r²SCAN-D3 in the DFT code relaxed the atoms without spin, in a cell whose volume the potential had set, and HSE06 was run on the result. A gap lies between a cell's highest filled and lowest empty levels at Γ. The gap without tail states leaves about four orbitals per hundred atoms out of each band. The formation energy is from the elements' crystals, with no correction. The quench is many orders of magnitude faster than any real melt's, and the glass has no hydrogen or pores, so a deposited film may be denser or lighter. This composition may crystallise or unmix when it is really melted. In tests r²SCAN-D3 lowered the potential's resting cells by 20 to 75 meV/atom, so the potential's structures are approximate.", "check_against_measurements": "None of these values has been checked against measurements.", "atoms_in_the_cell": {"Ge": 17, "Sb": 14, "Se": 50}, "shows_crystalline_order": false, "formation_energy_ev_per_atom": -0.199, "r2scan_gap_ev": 0.764, "r2scan_gap_without_tail_states_ev": 1.719, "hse06_gap_ev": 1.085, "hse06_gap_without_tail_states_ev": 2.227, "relaxation": {"converged": true, "steps": 29, "energy_change_ev": -2.447, "largest_force_left_ev_per_angstrom": 0.048}, "structure_from_the_learned_potential": {"cubic_cell_side_angstrom": 13.616, "positions_angstrom": {"Ge": [[8.171, 5.64, 1.652], [1.464, 12.21, 6.903], [6.117, 0.96, 5.534], [4.13, 7.57, 3.472], [7.162, 9.101, 1.094], [1.168, 8.646, 2.488], [9.93, 11.697, 1.121], [12.576, 2.856, 5.366], [13.113, 11.727, 1.373], [11.507, 4.703, 0.379], [4.34, 9.915, 12.338], [1.867, 11.443, 9.851], [8.85, 12.3, 9.598], [4.539, 6.654, 6.94], [6.189, 3.233, 13.43], [7.543, 7.764, 4.809], [0.732, 0.691, 4.001]], "Sb": [[12.231, 9.486, 8.804], [10.556, 4.23, 8.421], [9.181, 4.752, 5.889], [5.749, 0.907, 10.974], [10.116, 7.073, 11.285], [2.794, 2.765, 13.59], [0.994, 8.718, 5.811], [4.862, 6.95, 10.703], [10.884, 1.586, 12.681], [8.733, 1.923, 8.372], [7.991, 9.014, 8.509], [3.949, 3.163, 6.716], [0.189, 4.079, 11.086], [8.457, 12.451, 4.367]], "Se": [[3.318, 11.995, 11.669], [8.314, 6.334, 9.609], [2.465, 6.814, 1.806], [8.511, 13.402, 1.928], [5.017, 1.098, 13.587], [8.824, 10.097, 13.359], [3.137, 7.16, 8.766], [6.771, 3.318, 11.129], [0.189, 10.056, 10.779], [10.537, 0.114, 8.748], [8.033, 3.277, 1.289], [13.085, 7.822, 3.895], [7.29, 11.647, 7.987], [0.142, 5.283, 13.452], [5.071, 1.004, 7.682], [11.58, 2.545, 1.367], [12.171, 0.535, 4.974], [6.962, 6.936, 0.054], [5.082, 10.282, 0.979], [0.995, 3.066, 4.134], [13.247, 1.593, 11.639], [8.177, 9.437, 3.249], [5.88, 12.472, 4.502], [9.516, 7.354, 6.054], [9.955, 10.163, 10.166], [2.578, 13.411, 5.202], [4.462, 4.664, 0.559], [11.163, 4.413, 4.292], [13.286, 11.013, 5.907], [2.658, 9.801, 4.013], [3.031, 10.701, 7.893], [11.415, 11.019, 2.867], [6.841, 5.759, 3.703], [12.134, 6.981, 9.628], [2.75, 3.441, 11.087], [10.26, 4.453, 11.966], [5.814, 8.622, 6.301], [3.016, 7.971, 12.215], [10.427, 6.452, 1.654], [5.878, 4.77, 7.514], [11.618, 12.452, 13.176], [0.852, 13.384, 8.867], [0.684, 9.842, 0.506], [7.92, 13.205, 11.625], [8.51, 1.375, 5.679], [3.047, 6.071, 5.193], [4.979, 2.675, 4.397], [12.86, 3.223, 7.688], [6.057, 9.298, 10.701], [1.006, 13.535, 1.761]]}}, "structure_relaxed_by_dft": {"cubic_cell_side_angstrom": 13.616, "positions_angstrom": {"Ge": [[8.106, 5.639, 1.617], [1.424, 12.379, 7.081], [5.836, 1.136, 5.074], [3.919, 7.577, 3.305], [7.103, 9.126, 1.011], [0.91, 8.586, 2.652], [9.783, 11.54, 1.047], [12.358, 2.796, 5.366], [12.946, 11.642, 1.54], [11.384, 4.525, 0.45], [4.409, 9.935, 12.25], [1.884, 11.316, 9.874], [9.196, 12.353, 9.982], [4.454, 6.743, 6.886], [5.968, 3.308, 13.434], [7.402, 7.641, 4.745], [0.521, 0.688, 4.066]], "Sb": [[12.768, 8.633, 8.398], [10.389, 4.053, 8.526], [9.048, 4.717, 6.068], [6.628, 1.262, 10.272], [10.981, 6.917, 11.342], [2.723, 2.818, 0.085], [1.177, 8.912, 6.003], [5.041, 7.114, 10.566], [10.953, 1.393, 12.712], [8.783, 1.56, 8.226], [9.749, 9.295, 8.488], [3.728, 3.289, 6.547], [0.04, 3.704, 11.208], [8.296, 12.709, 4.231]], "Se": [[3.135, 11.905, 11.801], [8.963, 7.098, 9.752], [2.016, 6.694, 1.918], [8.2, 13.126, 1.624], [4.843, 1.244, 0.017], [8.963, 9.795, 13.321], [3.191, 7.387, 8.757], [6.697, 3.703, 11.222], [0.455, 9.542, 10.475], [10.736, 0.473, 9.519], [7.926, 3.328, 1.179], [12.95, 8.037, 4.338], [8.036, 11.837, 8.056], [13.586, 5.18, 13.438], [5.177, 1.239, 7.352], [11.343, 2.421, 1.5], [11.961, 0.45, 4.934], [6.822, 6.943, 0.095], [5.173, 10.476, 0.844], [0.676, 3.056, 3.974], [13.491, 1.318, 12.174], [7.95, 9.397, 3.231], [5.711, 12.502, 4.394], [9.458, 7.303, 5.862], [10.619, 10.551, 10.569], [2.365, 0.23, 5.51], [4.327, 4.8, 0.619], [10.933, 4.342, 4.387], [13.328, 11.117, 6.075], [2.607, 9.839, 3.77], [3.137, 10.922, 7.853], [11.158, 11.011, 2.947], [6.827, 5.622, 3.657], [12.683, 6.303, 9.474], [2.613, 3.536, 11.192], [10.303, 4.354, 11.935], [5.792, 8.602, 6.212], [3.328, 7.85, 12.355], [10.38, 6.37, 1.644], [5.714, 4.814, 7.372], [11.577, 12.367, 13.238], [0.807, 13.322, 9.161], [0.249, 9.673, 0.626], [7.859, 13.128, 11.815], [8.085, 1.667, 4.598], [2.903, 6.208, 5.207], [4.446, 2.778, 4.098], [12.665, 3.094, 7.676], [6.076, 9.531, 10.65], [1.069, 13.128, 2.056]]}}, "run_times": ["a learned potential's quench at 0.5 K/ps in LAMMPS, 4 melts to a run, 4 runs (400 atoms): 5,108 to 6,836 s each on 4 vCPUs (AMD EPYC).", "a learned potential's quench of 6 small cells in LAMMPS (81 atoms): 241 s on 4 vCPUs (AMD EPYC).", "r²SCAN-D3 relaxation, 6 runs (81 to 82 atoms): 134 to 763 s each on 16 vCPUs (AMD EPYC, Intel Xeon).", "r²SCAN-D3 single point, 6 runs (81 to 82 atoms): 11 to 64 s each on 16 vCPUs (AMD EPYC, Intel Xeon).", "HSE06 single point, 6 runs (81 to 82 atoms): 29 to 91 s each on 16 vCPUs (AMD EPYC, Intel Xeon)."]}